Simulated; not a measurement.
{"material": "R32 Ga₇Te₁₀(01-12) on P4/mmm K₂PdCl₄(201)", "family": "junctions of semiconductors and insulators", "design": {"substrate": "K2PdCl4", "film": "Ga7Te10", "fit": 1}, "method": "One abrupt interface between two stoichiometric slabs in vacuum, at 0 K, with the film strained to the substrate. Indices are on the axes of each space group's standard setting. Each crystal was relaxed beforehand in r²SCAN+rVV10 in VASP. The learned potential PET-MAD ranked its faces and endings, and with D3 chose the arrangement, and but for magnetic metals and some other magnets set the film's thinning and inner displacements and each slab's far face, which DFT holds as they are. r²SCAN+rVV10 in our DFT code (PAW, 480 eV, dipole correction) relaxed up to 6 Å on each side of the interface, and the same atoms of each slab alone, for up to three pairs of endings. The values are those of the pair with the highest work of separation less the cost of its two cuts, which is the potential's less what the bare slabs gain in DFT. Band edges are those of the unstrained bulk crystals in HSE06, plus any spin–orbit shift from r²SCAN in VASP, lined up by the atoms' potentials in each slab's middle, and followed to the interface along any field there.", "check_against_measurements": {"summary": "The valence offsets were compared with published measurements on 103 pairs, whatever face was measured, and the conduction offsets on 40, many of them derived from measured gaps. They were 0.91 and 0.93 eV off (root mean square). Half of the valence offsets were within 0.38 eV, but 19 missed by over 1 eV, and the worst by 3.9 eV. Sorted afterwards, those with a face that is said to be made neutral by a partly filled plane, or with a warning of a field, did no better than predicting no change, and those with a gap of over 6 eV were about 1.2 eV off. The work and the dipole are unchecked. About a fifth of the library was added after this comparison: most of its magnets, ordered alloys and semimetals, every crystal of over 24 atoms, and those with Pr, Nd or a noble gas.", "properties": {"valence offset": {"bar": "missed, with a mean error in a change of 0.92 eV, against a bar of 0.35 and 1.76 for predicting no change", "least_change_taken_as_resolved": "0.95 eV"}, "conduction offset": {"bar": "missed, with a mean error in a change of 0.70 eV, against a bar of 0.35 and 1.42 for predicting no change", "least_change_taken_as_resolved": "0.95 eV"}}}, "warnings": ["Only those faces of Ga₇Te₁₀ that have small cells were tried, so it may have one of lower energy.", "Nothing tests how far the two crystals would react in time, or whether this interface could be grown. Other faces, endings or oxygen contents can give very different values."], "caution": "Some of these results are doubtful; see the notes after them.", "substrate": {"formula": "K2PdCl4", "space_group": "P4/mmm", "lattice_lengths_A": [7.004, 7.004, 4.011], "face": "(201)", "cells_in_the_ending": 1, "outer_planes_before_relaxing": "KCl₂, Pd at 1.3 Å, K₂Cl₄ at 2.6 Å (the cut goes through a plane of K₂Cl₄, and leaves it partly filled, with KCl₂)", "on_the_relaxed_bare_face": "each element's outermost atom lies at a depth of 0.0 Å for Cl, 0.1 Å for K and 1.3 Å for Pd", "hse06_gap_eV": 3.05, "r2scan_rvv10_gap_without_spin_orbit_coupling_eV": 1.65, "spin_orbit_coupling_included": true, "bare_ionisation_energy_eV": 6.78, "bare_electron_affinity_eV": 3.73}, "film": {"formula": "Ga7Te10", "space_group": "R32", "lattice_lengths_A": [14.383, 14.383, 17.891], "face": "(01-12)", "cells_in_the_ending": 1, "outer_planes_before_relaxing": "Te, Ga₂Te at 0.7 Å, GaTe at 1.1 Å, Te₂ at 1.6 Å (the cut goes through a plane of Te₂, and leaves it partly filled, with Te)", "on_the_relaxed_bare_face": "each element's outermost atom lies at a depth of 0.0 Å for Te and 1.3 Å for Ga", "note": "The lattice lengths are the unstrained crystal's, and the bare levels the strained film's.", "hse06_gap_eV": 1.49, "r2scan_rvv10_gap_without_spin_orbit_coupling_eV": 1.15, "spin_orbit_coupling_included": true, "bare_ionisation_energy_eV": 5.55, "bare_electron_affinity_eV": 4.06}, "fit": "1 cell of Ga₇Te₁₀(01-12) on 2 of K₂PdCl₄(201), with [01-1-1] along [10-2], in 149.2 Å² and 234 atoms; the film is strained by +4.2% and −2.6% in the plane and −0.4% along its normal", "values": {"valence_offset_eV": 1.79, "conduction_offset_eV": 0.23, "work_of_separation_J_per_m2": 0.38, "shortest_distance_across_A": 2.36, "interface_dipole_eV": 0.56, "alignment": "staggered (type II), with the lower conduction edge in K₂PdCl₄ and the higher valence edge in Ga₇Te₁₀"}, "standard_errors": {"valence_offset_eV": 0.06, "conduction_offset_eV": 0.06, "interface_dipole_eV": 0.06}, "definitions": {"valence_offset_eV": "The film's valence edge less the substrate's.", "conduction_offset_eV": "The film's conduction edge less the substrate's.", "work_of_separation_J_per_m2": "The energy to part the interface into two relaxed slabs, with the film still strained.", "shortest_distance_across_A": "The shortest distance between an atom of the substrate and one of the film.", "interface_dipole_eV": "How far joining raises the film's levels against the substrate's, from where a common vacuum level puts them.", "standard_errors": "Rough allowances for tied endings, a field in a slab, charge in r²SCAN's bands or a semimetal's gap on the k-mesh. They aren't statistical, and leave out the method's own error."}, "search": ["the learned potential PET-MAD, with D3's dispersion, relaxed 32 placings, and has a work of separation of 0.42 J/m² for this one", "K₂PdCl₄ ends, before relaxing and in one cell of its face, in KCl₂, Pd at 1.3 Å, K₂Cl₄ at 2.6 Å (the cut goes through a plane of K₂Cl₄, and leaves it partly filled, with KCl₂)", "Ga₇Te₁₀ ends, before relaxing and in one cell of its face, in Te, Ga₂Te at 0.7 Å, GaTe at 1.1 Å, Te₂ at 1.6 Å (the cut goes through a plane of Te₂, and leaves it partly filled, with Te)", "Ga₇Te₁₀ is chiral, and the search may have laid it in either hand"], "other_endings": [], "bonding": "shortest distance across 2.36 Å (Ga–Cl, the film's atom first); contacts within 1.17 times their covalent radii and 0.7 Å of both atoms' shortest: Ga–Cl 2.0 per nm² at 2.36–2.40 Å, Te–K 4.0 per nm² at 3.37–3.93 Å, Ga–K 0.7 per nm² at 3.64 Å", "structure": {"cell_A": [[0.0, 10.65, 0.0], [-14.009, 0.0, 0.0], [0.0, 0.0, 61.44]], "symbols": "K Cl Cl Pd Cl Cl K K Cl Cl Pd Cl Cl K K Cl Cl Pd Cl Cl K K Cl Cl Pd Cl Cl K K Cl Cl Pd Cl Cl K K Cl Cl Pd Cl Cl K K Cl Cl Pd Cl Cl K K Cl Cl Pd Cl Cl K K Cl Cl Pd Cl Cl K K Cl Cl Pd Cl Cl K K Cl Cl Pd Cl Cl K K Cl Cl Pd Cl Cl K K Cl Cl Pd Cl Cl K K Cl Cl Pd Cl Cl K Te Ga Ga Te Ga Te Te Te Te Ga Te Te Te Ga Te Ga Ga Ga Ga Te Ga Te Te Te Ga Te Te Te Te Ga Te Ga Ga Te Te Ga Ga Te Ga Te Te Te Te Ga Te Te Te Ga Te Ga Ga Ga Ga Te Ga Te Te Te Ga Te Te Te Te Ga Te Ga Ga Te Te Ga Ga Te Ga Te Te Te Te Ga Te Te Te Ga Te Ga Ga Ga Ga Te Ga Te Te Te Ga Te Te Te Te Ga Te Ga Ga Te Te Ga Ga Te Ga Te Te Te Te Ga Te Te Te Ga Te Ga Ga Ga Ga Te Ga Te Te Te Ga Te Te Te Te Ga Te Ga Ga Te", "substrate_atoms": 98, "positions_from_the_learned_potential_A": [[-3.52, 8.86, 6.73], [-5.39, 6.54, 6.72], [-1.62, 6.55, 6.71], [-7.01, 7.6, 7.96], [-1.66, 8.73, 9.16], [-5.36, 8.73, 9.17], [-3.51, 5.93, 9.25], [-7.01, 0.78, 9.51], [-5.36, 3.36, 9.43], [-1.65, 3.36, 9.43], [-7.01, 4.45, 10.63], [-1.64, 5.57, 11.84], [-5.36, 5.57, 11.84], [-3.5, 2.99, 11.99], [-7.0, 8.27, 11.96], [-5.35, 0.35, 12.09], [-1.65, 0.35, 12.09], [-7.0, 1.44, 13.31], [-1.64, 2.51, 14.54], [-5.37, 2.51, 14.54], [-3.5, 10.58, 14.63], [-7.0, 5.25, 14.63], [-5.37, 7.99, 14.71], [-1.64, 7.99, 14.71], [-7.0, 9.06, 15.95], [-1.64, 10.14, 17.18], [-5.37, 10.14, 17.18], [-3.5, 7.55, 17.26], [-7.0, 2.23, 17.26], [-5.37, 4.97, 17.35], [-1.64, 4.97, 17.35], [-7.0, 6.04, 18.58], [-1.66, 7.12, 19.82], [-5.35, 7.1, 19.84], [-3.52, 4.51, 19.88], [-6.94, 9.84, 19.86], [-5.42, 2.02, 20.2], [-1.7, 1.9, 19.97], [-7.09, 2.98, 21.5], [-1.68, 4.1, 22.39], [-5.51, 3.97, 22.92], [-3.52, 1.37, 22.59], [-6.96, 6.69, 22.41], [-5.37, 9.44, 22.74], [-1.48, 9.67, 22.75], [-7.16, 10.41, 23.8], [-1.85, 1.26, 25.14], [-5.69, 1.04, 25.23], [-7.6, 3.56, 25.53], [-10.52, 8.86, 6.73], [-12.4, 6.54, 6.72], [-8.63, 6.55, 6.71], [-0.01, 7.6, 7.96], [-8.66, 8.73, 9.16], [-12.36, 8.73, 9.17], [-10.51, 5.93, 9.25], [-0.0, 0.78, 9.51], [-12.36, 3.36, 9.43], [-8.66, 3.36, 9.43], [-0.0, 4.45, 10.63], [-8.65, 5.57, 11.84], [-12.37, 5.57, 11.84], [-10.51, 2.99, 11.99], [-0.0, 8.27, 11.96], [-12.36, 0.35, 12.09], [-8.66, 0.35, 12.09], [0.0, 1.44, 13.31], [-8.64, 2.51, 14.54], [-12.37, 2.51, 14.54], [-10.51, 10.58, 14.63], [0.0, 5.25, 14.63], [-12.37, 7.99, 14.71], [-8.64, 7.99, 14.71], [0.0, 9.06, 15.95], [-8.64, 10.14, 17.18], [-12.37, 10.14, 17.18], [-10.51, 7.55, 17.26], [0.0, 2.23, 17.26], [-12.37, 4.97, 17.35], [-8.64, 4.97, 17.35], [0.0, 6.04, 18.58], [-8.66, 7.09, 19.83], [-12.37, 7.13, 19.84], [-10.51, 4.51, 19.86], [-0.03, 9.83, 19.9], [-12.42, 1.88, 19.92], [-8.65, 1.98, 20.1], [-0.04, 3.0, 21.16], [-8.8, 4.01, 22.72], [-12.35, 4.06, 22.37], [-10.69, 1.2, 22.32], [-0.04, 6.86, 22.48], [-12.34, 9.45, 23.39], [-8.62, 9.29, 22.43], [-0.09, 10.63, 24.33], [-9.05, 0.68, 24.82], [-12.59, 1.07, 25.88], [-13.93, 3.52, 24.81], [-13.9, 0.39, 54.73], [-9.6, 2.09, 53.65], [-1.97, 6.72, 53.88], [-7.28, 3.29, 53.94], [-5.41, 1.68, 53.06], [-11.46, 3.82, 53.56], [-3.08, 2.52, 53.44], [-4.95, 6.56, 53.12], [-9.7, 10.28, 53.29], [-12.29, 10.28, 53.0], [-12.52, 7.66, 52.47], [-2.11, 9.39, 52.36], [-8.41, 6.71, 51.83], [-3.73, 4.59, 51.93], [-6.23, 10.38, 51.56], [-7.7, 4.29, 51.42], [-4.32, 8.4, 51.33], [-11.5, 3.08, 51.09], [-0.71, 7.7, 50.98], [-13.17, 1.07, 50.82], [-10.7, 7.03, 50.67], [-1.31, 5.14, 51.11], [-9.08, 2.38, 50.16], [-5.49, 3.92, 50.0], [-5.33, 1.25, 49.52], [-2.71, 1.22, 49.44], [-11.93, 5.06, 49.35], [-10.22, 9.15, 49.09], [-4.41, 7.74, 48.82], [-12.53, 10.44, 48.6], [-0.26, 8.4, 48.44], [-9.74, 4.05, 48.2], [-2.65, 9.5, 48.21], [-6.89, 0.5, 47.61], [-7.98, 5.83, 47.58], [-2.67, 2.23, 46.97], [-9.72, 7.62, 46.98], [-0.27, 3.31, 46.75], [-12.56, 1.25, 46.59], [-4.45, 3.98, 46.36], [-10.24, 2.53, 46.1], [-11.93, 6.64, 45.83], [-2.77, 10.49, 45.73], [-5.4, 10.38, 45.64], [-5.58, 7.73, 45.19], [-9.11, 9.36, 45.03], [-1.43, 6.76, 44.64], [-10.68, 4.67, 44.53], [-13.23, 10.56, 44.37], [-0.73, 4.29, 44.29], [-11.46, 8.59, 44.03], [-4.46, 3.22, 43.92], [-7.74, 7.54, 43.66], [-6.21, 1.24, 43.58], [-3.68, 7.13, 43.42], [-8.43, 5.06, 43.32], [-2.11, 2.46, 42.93], [-12.58, 4.06, 42.77], [-12.39, 1.41, 42.32], [-9.76, 1.33, 42.21], [-4.93, 5.17, 42.12], [-3.22, 9.26, 41.86], [-11.42, 7.85, 41.58], [-5.53, 10.55, 41.37], [-7.27, 8.51, 41.21], [-2.73, 4.16, 40.96], [-9.65, 9.61, 40.97], [-13.9, 0.61, 40.37], [-0.98, 5.94, 40.34], [-9.67, 2.34, 39.74], [-2.72, 7.73, 39.74], [-7.27, 3.42, 39.51], [-5.56, 1.36, 39.35], [-11.46, 4.09, 39.13], [-3.24, 2.64, 38.86], [-4.93, 6.75, 38.59], [-9.78, 10.61, 38.5], [-12.41, 10.49, 38.41], [-12.58, 7.84, 37.96], [-2.11, 9.47, 37.8], [-8.44, 6.87, 37.4], [-3.68, 4.78, 37.3], [-6.23, 0.02, 37.14], [-7.74, 4.4, 37.06], [-4.46, 8.7, 36.8], [-11.46, 3.33, 36.68], [-0.74, 7.65, 36.42], [-13.21, 1.35, 36.34], [-10.68, 7.24, 36.19], [-1.43, 5.17, 36.08], [-9.11, 2.57, 35.69], [-5.57, 4.17, 35.53], [-5.38, 1.52, 35.08], [-2.76, 1.44, 34.98], [-11.93, 5.28, 34.88], [-10.22, 9.38, 34.62], [-4.41, 7.96, 34.35], [-12.53, 0.01, 34.13], [-0.26, 8.62, 33.97], [-9.74, 4.28, 33.73], [-2.65, 9.72, 33.74], [-6.89, 0.72, 33.14], [-7.98, 6.05, 33.11], [-2.67, 2.45, 32.5], [-9.72, 7.84, 32.51], [-0.27, 3.53, 32.28], [-12.56, 1.47, 32.12], [-4.45, 4.2, 31.9], [-10.24, 2.75, 31.63], [-11.92, 6.87, 31.31], [-2.75, 0.08, 31.26], [-5.37, 10.63, 31.2], [-5.53, 7.99, 30.72], [-9.1, 9.56, 30.6], [-1.49, 6.92, 30.25], [-10.67, 4.89, 30.05], [-13.25, 0.11, 29.87], [-0.72, 4.5, 29.84], [-11.43, 8.82, 29.52], [-4.42, 3.47, 29.44], [-7.72, 7.75, 29.25], [-6.15, 1.47, 29.11], [-3.63, 7.54, 28.9], [-8.39, 5.28, 28.89], [-2.08, 2.77, 28.35], [-12.57, 4.33, 28.27], [-12.11, 1.72, 28.13], [-9.56, 1.65, 28.13], [-4.93, 5.43, 27.66], [-3.05, 9.38, 27.18], [-11.4, 8.31, 27.0], [-5.34, 10.44, 27.22], [-7.27, 8.67, 26.8], [-2.47, 4.99, 26.92], [-9.51, 10.06, 26.83], [-0.95, 6.53, 25.87]], "relaxed_positions_A": [[-3.52, 8.86, 6.73], [-5.39, 6.54, 6.72], [-1.62, 6.55, 6.71], [-7.01, 7.6, 7.96], [-1.66, 8.73, 9.16], [-5.36, 8.73, 9.17], [-3.51, 5.93, 9.25], [-7.01, 0.78, 9.51], [-5.36, 3.36, 9.43], [-1.65, 3.36, 9.43], [-7.01, 4.45, 10.63], [-1.64, 5.57, 11.84], [-5.36, 5.57, 11.84], [-3.5, 2.99, 11.99], [-7.0, 8.27, 11.96], [-5.35, 0.35, 12.09], [-1.65, 0.35, 12.09], [-7.0, 1.44, 13.31], [-1.64, 2.51, 14.54], [-5.37, 2.51, 14.54], [-3.5, 10.58, 14.63], [-7.0, 5.25, 14.63], [-5.37, 7.99, 14.71], [-1.64, 7.99, 14.71], [-7.0, 9.06, 15.95], [-1.64, 10.14, 17.18], [-5.37, 10.14, 17.18], [-3.5, 7.55, 17.26], [-7.0, 2.23, 17.26], [-5.37, 4.97, 17.35], [-1.64, 4.97, 17.35], [-7.0, 6.04, 18.58], [-1.65, 7.12, 19.82], [-5.35, 7.1, 19.84], [-3.53, 4.52, 19.9], [-6.94, 9.85, 19.89], [-5.42, 2.01, 20.18], [-1.71, 1.91, 19.96], [-7.09, 2.97, 21.49], [-1.68, 4.12, 22.38], [-5.51, 3.95, 22.91], [-3.53, 1.37, 22.59], [-6.96, 6.71, 22.44], [-5.34, 9.45, 22.71], [-1.49, 9.67, 22.75], [-7.16, 10.44, 23.78], [-1.86, 1.27, 25.13], [-5.64, 1.06, 25.24], [-7.61, 3.5, 25.51], [-10.52, 8.86, 6.73], [-12.4, 6.54, 6.72], [-8.63, 6.55, 6.71], [-0.01, 7.6, 7.96], [-8.66, 8.73, 9.16], [-12.36, 8.73, 9.17], [-10.51, 5.93, 9.25], [-0.0, 0.78, 9.51], [-12.36, 3.36, 9.43], [-8.66, 3.36, 9.43], [-0.0, 4.45, 10.63], [-8.65, 5.57, 11.84], [-12.37, 5.57, 11.84], [-10.51, 2.99, 11.99], [-0.0, 8.27, 11.96], [-12.36, 0.35, 12.09], [-8.66, 0.35, 12.09], [0.0, 1.44, 13.31], [-8.64, 2.51, 14.54], [-12.37, 2.51, 14.54], [-10.51, 10.58, 14.63], [0.0, 5.25, 14.63], [-12.37, 7.99, 14.71], [-8.64, 7.99, 14.71], [0.0, 9.06, 15.95], [-8.64, 10.14, 17.18], [-12.37, 10.14, 17.18], [-10.51, 7.55, 17.26], [0.0, 2.23, 17.26], [-12.37, 4.97, 17.35], [-8.64, 4.97, 17.35], [0.0, 6.04, 18.58], [-8.65, 7.09, 19.82], [-12.37, 7.14, 19.83], [-10.5, 4.52, 19.87], [-0.04, 9.84, 19.91], [-12.42, 1.9, 19.91], [-8.65, 1.97, 20.08], [-0.04, 3.02, 21.14], [-8.81, 3.99, 22.71], [-12.35, 4.09, 22.34], [-10.68, 1.18, 22.31], [-0.04, 6.87, 22.48], [-12.34, 9.44, 23.39], [-8.65, 9.3, 22.42], [-0.1, 10.64, 24.32], [-9.06, 0.7, 24.83], [-12.58, 1.07, 25.88], [-13.91, 3.51, 24.8], [-13.91, 0.4, 54.74], [-9.6, 2.1, 53.66], [-1.98, 6.72, 53.88], [-7.28, 3.3, 53.94], [-5.41, 1.68, 53.06], [-11.46, 3.82, 53.56], [-3.08, 2.53, 53.44], [-4.95, 6.57, 53.13], [-9.7, 10.28, 53.29], [-12.29, 10.29, 53.01], [-12.52, 7.67, 52.48], [-2.12, 9.4, 52.36], [-8.42, 6.72, 51.83], [-3.74, 4.59, 51.93], [-6.23, 10.39, 51.56], [-7.7, 4.29, 51.43], [-4.32, 8.41, 51.33], [-11.51, 3.08, 51.09], [-0.71, 7.7, 50.99], [-13.17, 1.08, 50.82], [-10.7, 7.03, 50.68], [-1.32, 5.15, 51.12], [-9.08, 2.38, 50.16], [-5.49, 3.92, 50.01], [-5.34, 1.26, 49.52], [-2.72, 1.23, 49.45], [-11.93, 5.06, 49.35], [-10.22, 9.16, 49.09], [-4.41, 7.74, 48.82], [-12.53, 10.44, 48.6], [-0.26, 8.4, 48.44], [-9.74, 4.06, 48.2], [-2.65, 9.5, 48.21], [-6.9, 0.51, 47.61], [-7.98, 5.83, 47.58], [-2.67, 2.23, 46.97], [-9.72, 7.63, 46.98], [-0.27, 3.31, 46.75], [-12.57, 1.25, 46.59], [-4.46, 3.98, 46.37], [-10.25, 2.53, 46.1], [-11.94, 6.64, 45.83], [-2.77, 10.5, 45.74], [-5.4, 10.38, 45.65], [-5.58, 7.74, 45.19], [-9.11, 9.36, 45.03], [-1.44, 6.76, 44.64], [-10.68, 4.67, 44.54], [-13.24, 10.56, 44.38], [-0.73, 4.29, 44.29], [-11.46, 8.6, 44.04], [-4.46, 3.22, 43.92], [-7.75, 7.54, 43.66], [-6.21, 1.25, 43.58], [-3.68, 7.14, 43.43], [-8.44, 5.06, 43.32], [-2.11, 2.46, 42.93], [-12.58, 4.07, 42.77], [-12.39, 1.42, 42.32], [-9.76, 1.33, 42.22], [-4.93, 5.17, 42.12], [-3.22, 9.27, 41.86], [-11.42, 7.85, 41.59], [-5.53, 10.55, 41.37], [-7.27, 8.51, 41.21], [-2.73, 4.17, 40.97], [-9.65, 9.62, 40.98], [-13.9, 0.62, 40.38], [-0.98, 5.94, 40.35], [-9.68, 2.34, 39.74], [-2.72, 7.74, 39.75], [-7.28, 3.42, 39.52], [-5.56, 1.36, 39.36], [-11.46, 4.1, 39.13], [-3.24, 2.64, 38.86], [-4.93, 6.75, 38.6], [-9.78, 10.61, 38.5], [-12.41, 10.5, 38.41], [-12.58, 7.85, 37.96], [-2.11, 9.47, 37.8], [-8.44, 6.87, 37.41], [-3.68, 4.78, 37.3], [-6.23, 0.02, 37.14], [-7.74, 4.4, 37.06], [-4.46, 8.71, 36.8], [-11.46, 3.34, 36.69], [-0.74, 7.65, 36.43], [-13.21, 1.36, 36.35], [-10.69, 7.25, 36.19], [-1.43, 5.17, 36.09], [-9.11, 2.58, 35.7], [-5.58, 4.18, 35.53], [-5.39, 1.53, 35.09], [-2.76, 1.45, 34.98], [-11.93, 5.28, 34.89], [-10.22, 9.38, 34.62], [-4.41, 7.96, 34.35], [-12.53, 0.01, 34.13], [-0.26, 8.62, 33.98], [-9.74, 4.28, 33.73], [-2.65, 9.73, 33.74], [-6.9, 0.73, 33.14], [-7.98, 6.05, 33.11], [-2.67, 2.45, 32.51], [-9.72, 7.85, 32.51], [-0.27, 3.53, 32.28], [-12.57, 1.48, 32.12], [-4.46, 4.21, 31.9], [-10.25, 2.75, 31.63], [-11.93, 6.88, 31.31], [-2.75, 0.08, 31.26], [-5.37, 10.62, 31.21], [-5.53, 7.98, 30.73], [-9.11, 9.56, 30.6], [-1.5, 6.93, 30.24], [-10.66, 4.9, 30.08], [-13.26, 0.11, 29.86], [-0.73, 4.5, 29.84], [-11.43, 8.81, 29.51], [-4.41, 3.47, 29.44], [-7.71, 7.77, 29.25], [-6.14, 1.47, 29.11], [-3.65, 7.53, 28.89], [-8.41, 5.3, 28.88], [-2.07, 2.76, 28.35], [-12.56, 4.32, 28.29], [-12.11, 1.71, 28.14], [-9.56, 1.64, 28.15], [-4.93, 5.41, 27.65], [-3.07, 9.33, 27.15], [-11.39, 8.31, 26.99], [-5.33, 10.46, 27.22], [-7.27, 8.7, 26.79], [-2.46, 4.99, 26.93], [-9.52, 10.08, 26.81], [-0.93, 6.53, 25.87]], "largest_force_eV_per_A": 0.065}, "notes_on_the_results": {"warnings": ["K₂PdCl₄'s bare levels, and so the dipole, are those of its partly filled plane, and may be far from a real surface's. So may the line-up, where the crystals hardly bond.", "The slab of Ga₇Te₁₀ carries a field, by which its levels are put 0.41 eV lower at the interface than in its middle. The values are less sure for that.", "Alone, the slab of Ga₇Te₁₀ has states deep in its gap, as a face that isn't fully reconstructed does. Its bare levels, the dipole and the work may therefore be far from a real surface's, and so may the line-up where the crystals hardly bond."]}, "run_times": ["structure search with the learned potential PET-MAD and D3 (234 atoms): 597 s on 16 vCPUs (AMD EPYC).", "r²SCAN+rVV10 potentials and edges of a bulk crystal in our DFT code, 2 runs (7 to 34 atoms): 6 to 32 s each on 16 vCPUs (Intel Xeon).", "HSE06 band edges of a bulk crystal in our DFT code (7 atoms): 6 s on 16 vCPUs (AMD EPYC).", "HSE06 band edges of a bulk crystal in our DFT code (34 atoms): 57 s on 60 vCPUs (AMD EPYC).", "r²SCAN+rVV10 relaxation of a slab in our DFT code, 3 runs (98 to 234 atoms): 106 to 4,360 s each on 16 vCPUs (AMD EPYC, Intel Xeon).", "r²SCAN+rVV10 single point of a slab in our DFT code (234 atoms): 271 s on 60 vCPUs (AMD EPYC).", "r²SCAN+rVV10 single point of a slab in our DFT code, 2 runs (98 to 136 atoms): 64 to 165 s each on 16 vCPUs (AMD EPYC).", "r²SCAN+rVV10 single point of a slab in our DFT code, with no result as it stopped with an error, 2 runs: 544 to 570 s each on 16 vCPUs (AMD EPYC)."]}